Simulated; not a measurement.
{"formula": "Fr3AuCl2", "space_group": "Immm", "property": "effective masses", "method": {"name": "r²SCAN+rVV10 without spin–orbit coupling or phonons, as the bare bands' conductivity masses, averaged over each edge's carriers at 300 K", "program": "The DFT code and BoltzTraP2 26.3.1", "known_error": "In our tests against HSE06 with spin–orbit coupling, r²SCAN's mean masses were 8% off for the electrons of 12 semiconductors and 13% off for the holes of nine, which were mostly too light."}, "notes": ["A carrier's mass is the harmonic mean over directions.", "The distance to the next band is the least at one k-point, among the states within 0.1 eV of the edge.", "Spin–orbit coupling on its heavy atoms can change the masses markedly.", "Values are capped at 50 mₑ. A heavier mass is only rough, and the interpolation's noise can make it far too light.", "Coordinates of k are in the reciprocal axes of the conventional cell.", "The remaining notes are on the crystal's structure and ground state.", "Nearly all the compounds of Fr from which the hull is built are copies of like elements' compounds, so a missing competing phase is likelier than usual.", "In our tests on compounds of Rh, Ir, Pd, Pt or Au with oxygen or a halogen, the gap in r²SCAN+rVV10 was typically 30 to 50% narrower than HSE06's, which may itself be too wide.", "With spin–orbit coupling a gap in r²SCAN+rVV10 is usually too narrow, so it needn't be nearer the real one than the gap without."], "structure": {"cell": {"a": 5.016, "b": 7.105, "c": 15.156}, "sites": [["Fr", "2a", 0, 0, 0], ["Fr", "4i", 0, 0, 0.3278], ["Au", "2d", 0.5, 0, 0.5], ["Cl", "4j", 0.5, 0, 0.1651]], "relaxed_in": "r²SCAN+rVV10", "starting_structure": "a guess, made by putting other elements into another crystal's structure, with its cell estimated from like compounds, by learned potentials and a fit to DFT's volumes"}, "values": {"electron_mass_mₑ": 0.68, "electron_masses_by_direction_mₑ": {"along b": 0.43, "along a": 0.69, "along c": 1.6}, "electron_density_of_states_mass_mₑ": 1.3, "effective_density_of_conduction_states_at_300_K_per_cm3": 3.9e+19, "conduction_bottom_at": "zone-boundary point k = (0, 0.5, 0.5)", "distance_to_the_next_conduction_band_eV": 0.12, "hole_mass_mₑ": 1.0, "hole_masses_by_direction_mₑ": {"along b": 0.4, "along a": 2.5, "along c": "over 50"}, "hole_density_of_states_mass_mₑ": 3.0, "effective_density_of_valence_states_at_300_K_per_cm3": 1.3e+20, "valence_top_at": "zone-boundary point k = (0.5, 0.5, 0)", "distance_to_the_next_valence_band_eV": 1.23}, "ground_state": {"method": "r²SCAN+rVV10", "program": "dft", "energy_above_hull_meV_per_atom": 70, "magnetic_order": "none"}, "notes_on_the_results": {"notes": ["Holes, whose edge lies at the zone-boundary point k = (0.5, 0.5, 0): 0.40 mₑ along b, 2.54 along a and 390 along c, with a harmonic mean of 1.03. Their density-of-states mass, with all bands and valleys, is 2.98 mₑ. At the edge's own wavevector, the next band lies 1.32 eV lower. Among the states within 0.1 eV of the edge, that vertical distance falls to about 1.23 eV."]}, "run_times": {"this_property": ["r²SCAN+rVV10 single point with band energies (6 atoms, 48 k-points, bands at 42 k-points): 41 s on 4 vCPUs (Intel Xeon).", "r²SCAN+rVV10 single point with band energies, 5 runs (6 atoms, 48 k-points): from 12 s (bands at 259 k-points) to 26 s (bands at 320 k-points) on 16 vCPUs, summing to 1.9 min.", "BoltzTraP2, band interpolation and Boltzmann transport (6 atoms, 3 bands, 733 irreducible k-points): 14 s on 4 vCPUs (AMD EPYC).", "Together these used 34 vCPU-minutes."]}}